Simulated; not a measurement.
{"formula": "La3Y", "space_group": "P-6m2", "property": "magnetic ground state among collinear orders", "method": {"name": "r²SCAN", "program": "dft", "known_error": "On metals with no moment on V to Ni or in an f shell in our tests, it told rightly whether a magnet has a net moment or is an antiferromagnet in 4 of 7, gave moments to 7 of 18 that have no magnetic order, and made weak magnets' moments several times too large. Its competing phases and elements may have used one too. Put on one zero, their energies agreed within 0.13 meV per atom in nine of ten, but about one magnetic run in fifty ended in another state."}, "notes": ["The moments are spins alone, and a site's is that within a sphere whose radius is about 0.4 of its atom's shortest bond.", "r²SCAN can give a metal moments that are too large, or that the real one lacks, and can choose the wrong order."], "caution": "Some of these results are doubtful; see the notes after them.", "structure": {"cell": {"a": 3.756, "c": 12.031}, "sites": [["La", "1a", 0, 0, 0], ["La", "2h", "1/3", "2/3", 0.2526], ["Y", "1f", "2/3", "1/3", 0.5]], "relaxed_in": "r²SCAN", "starting_structure": "a guess, made by putting other elements into another crystal's structure, and relaxing or resizing it with learned potentials"}, "values": {"magnetic_order": "antiferromagnetic", "kind_of_order_is_decided_in_this_method": true, "net_moment_μB_per_formula_unit": 0.0, "site_moments_μB": {"Y": [0.25, -0.25]}, "list_of_orders": [{"order": "the ground state's order (spins opposed in 2/3 of the Y–Y pairs at 3.73 Å)", "energy_meV_per_magnetic_atom": -49}, {"order": "another order", "energy_meV_per_magnetic_atom": -35}, {"order": "spins opposed in none of the Y–Y pairs at 3.73 Å and all of the La1–Y pairs at 6.35 Å (0.2 μB on La)", "energy_meV_per_magnetic_atom": -3.1}, {"order": "no moments", "energy_meV_per_magnetic_atom": 0}]}, "ground_state": {"method": "r²SCAN", "program": "dft", "energy_above_hull_meV_per_atom": 0}, "notes_on_the_results": {"notes": ["By their coarse meshes of k-points, the list's energies can be several meV off.", "Spins are opposed in 2/3 of the Y–Y pairs at 3.76 Å. The spins form alternating (101) layers, 3.1 Å apart.", "This is the lowest state found from seven collinear starts. The list's distances and energies, per Y, are from rougher runs with fewer k-points, on the structure relaxed from parallel spins. With the two compared states relaxed and with the full k-points, this state lies 58 meV per Y below the state without moments."]}}